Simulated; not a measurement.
{"title": "Diffusion of Cl through TiB₂, as an interstitial", "series": ["Cl in conducting borides, oxides and phosphides, between the sites", "Light impurities in TiB₂, between the sites"], "method": "Plane-wave PAW DFT in VASP 6.6.1, in a neutral periodic cell of the ideal crystal, of fixed size, with no spin–orbit coupling. The supercells have no spin, though PBEsol tested the guest's main structures for a moment. The learned potentials PET-OMat-S 1.0 and PET-MAD-S 1.6 proposed structures and shaped the optimiser's steps, and give none of the values. r²SCAN relaxed them with quicker settings: a coarse 2×2×2 k-mesh, a smearing of 0.2 eV, a cutoff of 400 eV, and softer PAW datasets, some with fewer semicore shells. Those also gave the guest's force constants, by central differences with the host held still. Its final energies are single points at 500 eV, with the recommended or harder datasets, on a 5×5×5 mesh in the coarse mesh's density (Harris's energy), extrapolated from a smearing of 0.1 eV to none. For those each structure was given any symmetry that it had within 0.1 Å, and stretched to those datasets' lattice, which was relaxed at 800 eV. r²SCAN+rVV10, PBEsol and RPBE gave single points at those structures on the coarse mesh, stretched to each one's own lattice (for r²SCAN+rVV10 only to first order, by the pressure), and take r²SCAN's correction for the mesh and its force constants. Each relaxed its own gases and elements.", "search": "Between them the potentials found 14 forms and tried 85 paths. r²SCAN's runs on those that could matter numbered 32 for single points, 4 for relaxations and 7 for searches for saddles. Each new saddle that converged was followed down to its ends. Twenty random cases were searched again, harder and from another seed but with the same potentials. They gave no path that was over 0.02 eV (1%) lower. The guest may push out a host atom that stays near, but the crystal has no other defect. In a real film, grain boundaries are often much faster than the lattice.", "definitions": "A migration barrier is the highest saddle of the lowest path found on which the guest can travel without end in those directions, over its lowest form. Directions are on the conventional cell's three axes. The diffusivity is a lone interstitial's, from harmonic transition-state theory for each hop found, summed over the crystal's network of them. It counts only the guest's own vibrations, and leaves out the host's, tunnelling, recrossing, expansion, melting and changes of phase. The theory fails where a barrier is under a few kT, and an error of 0.1 eV is 0.75 decades at 400 °C. The activation energy and D₀ are those of the tangent to ln D against 1/kT. The permeability is the interstitials' steady flux times a film's thickness, with 1 bar of each named gas on one side and no guest on the other. It assumes a dilute solution, surfaces in equilibrium with the gases, and that no compound of the guest forms, so under a reactive gas it's only a coefficient, to be scaled down to the guest's real activity. A relaxation volume is the defect's swelling of the crystal at a fixed shape: the rise in the cell's pressure times its volume, over the bulk modulus for an even scaling of the perfect crystal. A free crystal's can differ much where the crystal is anisotropic or its atoms shift under pressure, and a small one even in sign. The strain energy is roughly what the even swelling would release, and hasn't been taken off.", "known_errors": "We found no sound measurement for this sort of guest and host, so these values are unchecked. In tests, a still finer mesh moved barriers by up to 0.04 eV (3%) in eight cases, harder datasets at 600 eV by up to 0.01 eV (1%) in six, and a self-consistent density by as much in five. The fine mesh's own correction can be 0.2 eV (about 10%), so the path that the coarse one chose may not be quite the lowest. The cell's size wasn't tested. Relaxation volumes come from the coarse mesh, and were up to 12% off for five interstitials, and probably about 20% for copper's vacancy, though one doubtful test gave 50%. A hop that seemed to lie well under the highest had only one single point, which can miss its top.", "doubts": ["Some of these results are doubtful; see the notes after them."], "host": {"name": "TiB₂", "structure": "AlB₂ type", "space_group": "P6/mmm (191)", "r²SCAN lattice constants, Å": [3.027, 3.027, 3.228], "r²SCAN bulk modulus, under a uniform stretch with no relaxation, GPa": 262, "supercell": "192 sites, about 12 Å or more from their images", "formation energy, eV per atom": {"r²SCAN": -1.12, "r²SCAN+rVV10": -1.13, "PBEsol": -1.12, "RPBE": -1.03}, "r²SCAN mean Bader charges, e": {"Ti": 1.51, "B": -0.75}}, "traps": "In r²SCAN, the B vacancy binds this guest by 6.43 eV. In r²SCAN, the Ti vacancy binds this guest by 6.76 eV. With vacancies in equilibrium, r²SCAN has at most about 10^-24 of the guests as interstitials at 400 °C. So a measured diffusivity would be that much lower, unless the guest moves faster with vacancies, which wasn't calculated. Such traps lower the effective diffusivity, but not the steady permeation by interstitials.", "values": {"migration barrier within the (0 0 1) plane, eV": {"static": {"r²SCAN": 1.15, "r²SCAN+rVV10": 1.15, "PBEsol": 1.08, "RPBE": 1.11}, "with zero-point energies": {"r²SCAN": 1.12, "r²SCAN+rVV10": 1.12, "PBEsol": 1.05, "RPBE": 1.07}}, "migration barrier in all three dimensions, eV": {"static": {"r²SCAN": 2.14, "r²SCAN+rVV10": 2.2, "PBEsol": 2.27, "RPBE": 2.09}, "with zero-point energies": {"r²SCAN": 2.13, "r²SCAN+rVV10": 2.18, "PBEsol": 2.25, "RPBE": 2.08}}, "agreement": "r²SCAN, r²SCAN+rVV10, PBEsol and RPBE put the lowest static barrier from 1.08 to 1.15 eV, a spread of 6% of r²SCAN's value.", "diffusivity in the fastest direction": {"direction, in r²SCAN at 400 °C": "within the (0 0 1) plane", "log₁₀ D, with D in m²/s": {"100 °C": {"r²SCAN": -21.9, "r²SCAN+rVV10": -21.9, "PBEsol": -20.9, "RPBE": -21.3}, "400 °C": {"r²SCAN": -15.0, "r²SCAN+rVV10": -15.0, "PBEsol": -14.5, "RPBE": -14.7}, "800 °C": {"r²SCAN": -11.8, "r²SCAN+rVV10": -11.8, "PBEsol": -11.5, "RPBE": -11.6}}, "activation energy at 400 °C, eV": {"r²SCAN": 1.15, "r²SCAN+rVV10": 1.14, "PBEsol": 1.07, "RPBE": 1.1}, "log₁₀ D₀ at 400 °C, with D₀ in m²/s": {"r²SCAN": -6.4, "r²SCAN+rVV10": -6.4, "PBEsol": -6.4, "RPBE": -6.4}}, "diffusivity in the slowest direction": {"direction, in r²SCAN at 400 °C": "along [0 0 1]", "log₁₀ D, with D in m²/s": {"100 °C": {"r²SCAN": -35.0, "r²SCAN+rVV10": -35.7, "PBEsol": -36.7, "RPBE": -34.4}, "400 °C": {"r²SCAN": -22.1, "r²SCAN+rVV10": -22.5, "PBEsol": -23.1, "RPBE": -21.8}, "800 °C": {"r²SCAN": -16.2, "r²SCAN+rVV10": -16.4, "PBEsol": -16.7, "RPBE": -15.9}}, "activation energy at 400 °C, eV": {"r²SCAN": 2.14, "r²SCAN+rVV10": 2.2, "PBEsol": 2.27, "RPBE": 2.09}, "log₁₀ D₀ at 400 °C, with D₀ in m²/s": {"r²SCAN": -6.1, "r²SCAN+rVV10": -6.1, "PBEsol": -6.1, "RPBE": -6.1}}, "log₁₀ of the permeability in the fastest direction, in atoms m⁻¹ s⁻¹": {"under Cl₂": {"100 °C": {"r²SCAN": -161.5, "r²SCAN+rVV10": -159.2, "PBEsol": -152.7, "RPBE": -157.9}, "400 °C": {"r²SCAN": -81.8, "r²SCAN+rVV10": -80.5, "PBEsol": -76.9, "RPBE": -79.8}, "800 °C": {"r²SCAN": -44.8, "r²SCAN+rVV10": -44.0, "PBEsol": -41.7, "RPBE": -43.6}}, "under HCl and H₂": {"100 °C": {"r²SCAN": -174.8, "r²SCAN+rVV10": -172.4, "PBEsol": -165.5, "RPBE": -170.4}, "400 °C": {"r²SCAN": -89.3, "r²SCAN+rVV10": -88.0, "PBEsol": -84.2, "RPBE": -86.9}, "800 °C": {"r²SCAN": -49.7, "r²SCAN+rVV10": -48.8, "PBEsol": -46.4, "RPBE": -48.1}}}}, "the lowest form, in r²SCAN": {"form": "The guest lies 1.24 Å from the nearest site, which is one of B.", "guest's nearest atoms' distances, Å": {"B": [1.71], "Ti": [2.11, 2.11, 2.11]}, "guest's Bader charge, e": -1.11, "guest's Bader volume, Å³": 12.1, "quanta of the guest's vibrations, meV": [62, 66, 66], "relaxation volume, Å³": 21.8, "strain energy of the fixed cell, eV": 0.24, "atoms around the guest (x y z from it, Å)": "B 0.00 0.00 1.71; Ti -1.78 -1.03 -0.46; Ti 1.78 -1.03 -0.46; Ti 0.00 2.06 -0.46; B 0.00 0.00 -2.24; B -1.60 0.92 1.45; B 1.60 0.92 1.45; B 0.00 -1.85 1.45; B -1.53 0.88 -2.05; B 1.53 0.88 -2.05; B 0.00 -1.77 -2.05; B 3.04 0.00 1.27; B -3.04 0.00 1.27; B -1.52 2.64 1.27; B 1.52 2.64 1.27; B 1.52 -2.63 1.27; B -1.52 -2.63 1.27; Ti -1.56 -0.90 2.92; Ti 1.56 -0.90 2.92; Ti 0.00 1.80 2.92"}, "the highest saddle for travel within the (0 0 1) plane, in r²SCAN": {"on a hop in which": "the guest moves 1.75 Å", "form": "The guest lies 1.5 Å from the nearest site, which is one of B.", "guest's nearest atoms' distances, Å": {"B": [1.84, 1.84, 2.37, 2.37], "Ti": [2.05, 2.05]}, "guest's Bader charge, e": -1.11, "guest's Bader volume, Å³": 12.4, "quanta of the guest's vibrations across the path, meV": [48, 81], "relaxation volume, Å³": 21.2, "strain energy of the fixed cell, eV": 0.22, "atoms around the guest (x y z from it, Å)": "B 0.80 -0.46 1.59; B -0.80 0.46 1.59; Ti -0.99 -1.71 -0.55; Ti 0.99 1.71 -0.55; B 0.77 -0.44 -2.20; B -0.77 0.44 -2.20; Ti 2.24 -1.29 -0.38; Ti -2.24 1.29 -0.38; B -2.30 -0.48 1.31; B 2.30 0.48 1.31; B -0.74 2.23 1.31; B 0.74 -2.23 1.31; B -2.28 -0.46 -2.06; B 2.28 0.46 -2.06; B -0.74 2.20 -2.06; B 0.74 -2.20 -2.06; Ti -0.78 -1.36 2.92; Ti 0.78 1.36 2.92; B 2.29 2.22 1.26; B 0.77 3.10 1.26; B -0.77 -3.10 1.26; B -2.29 -2.22 1.26"}, "path": {"about": "These hops can be repeated without end, with any steps between forms that differ by under 0.35 Å, which are taken to have no barrier and aren't listed. Energies here are r²SCAN's with the quicker settings, which can be 0.1 eV or more off, over form A, which is the lowest. A form with no energy wasn't fully relaxed in DFT, and its shape may be a learned potential's.", "forms": {"A": {"energy, eV": 0.0, "form": "The guest lies 1.24 Å from the nearest site, which is one of B.", "guest's nearest atoms' distances, Å": {"B": [1.71], "Ti": [2.11, 2.11, 2.11]}}}, "hops": [{"from": "A", "to": "A", "in which": "the guest moves 1.75 Å", "top, eV": 1.14}]}, "notes_on_the_results": {"doubts": ["The hop that limits travel in all three dimensions has no final energy, so that barrier is rougher.", "The barrier of a further direction rests on a hop that DFT checked only by single points, as no descent from a saddle confirmed it. Without that hop the quicker settings give 2.84 eV, in place of 2.17."]}, "run_times": ["a perfect crystal, relaxed in r²SCAN in VASP, 4 runs (2 to 12 atoms): 85 to 417 s each on 32 vCPUs (AMD EPYC, Intel Xeon).", "a perfect crystal, relaxed in PBEsol in VASP, 3 runs (2 to 12 atoms): 95 to 209 s each on 32 vCPUs (AMD EPYC, Intel Xeon).", "a perfect crystal, relaxed in RPBE in VASP, 3 runs (2 to 12 atoms): 65 to 324 s each on 32 vCPUs (AMD EPYC, Intel Xeon).", "a perfect crystal, relaxed in r²SCAN+rVV10 in VASP, 3 runs (2 to 12 atoms): 88 to 400 s each on 32 vCPUs (AMD EPYC, Intel Xeon).", "a reference gas, relaxed in r²SCAN in VASP, with its vibrations, 3 runs (2 atoms): 197 to 272 s each on 16 vCPUs (AMD EPYC).", "a reference gas, relaxed in PBEsol in VASP, with its vibrations, 3 runs (2 atoms): 118 to 195 s each on 16 vCPUs (AMD EPYC).", "a reference gas, relaxed in RPBE in VASP, with its vibrations, 3 runs (2 atoms): 90 to 118 s each on 16 vCPUs (AMD EPYC).", "a reference gas, relaxed in r²SCAN+rVV10 in VASP, with its vibrations, 3 runs (2 atoms): 550 to 918 s each on 16 vCPUs (AMD EPYC).", "single points in r²SCAN and r²SCAN+rVV10 in VASP, with Bader charges by critic2, and r²SCAN's levels on the fine mesh, 4 runs (192 to 193 atoms): 4,026 to 7,820 s each on 32 vCPUs (AMD EPYC).", "a PBEsol single point in VASP, on the coarse mesh, 4 runs (192 to 193 atoms): 849 to 1,023 s each on 16 vCPUs (AMD EPYC, Intel Xeon).", "a RPBE single point in VASP, on the coarse mesh, 4 runs (192 to 193 atoms): 1,066 to 1,599 s each on 16 vCPUs (AMD EPYC, Intel Xeon).", "a search for forms and paths with the learned potential PET-OMat-S 1.0, which only proposes structures (193 atoms): 836 s on 8 vCPUs (Intel Xeon).", "a search for forms and paths with the learned potential PET-MAD-S 1.6, which only proposes structures (193 atoms): 1,110 s on 8 vCPUs (Intel Xeon).", "the choice of the next runs, with any further paths from the learned potential PET-OMat-S 1.0, 11 runs: 2 to 739 s each on 4 vCPUs (AMD EPYC, Intel Xeon).", "a r²SCAN single point in VASP, to screen a proposed structure, 32 runs (193 atoms): 684 to 1,600 s each on 16 vCPUs (AMD EPYC, Intel Xeon).", "a r²SCAN relaxation in VASP, with the guest's force constants, 4 runs (193 atoms): 2,031 to 5,026 s each on 32 vCPUs (AMD EPYC).", "a r²SCAN search for a saddle in VASP, with the guest's force constants and a descent to its ends, 6 runs (193 atoms): 3,107 to 11,569 s each on 32 vCPUs (AMD EPYC, Intel Xeon).", "a r²SCAN search for a saddle in VASP, from an elastic band, with the guest's force constants and a descent to its ends (193 atoms): 16,833 s on 32 vCPUs (AMD EPYC).", "PBEsol single points in VASP, with and without spin, 2 runs (193 atoms): 2,119 to 2,663 s each on 16 vCPUs (AMD EPYC)."]}